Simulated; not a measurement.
{"reaction": "Rh(cod)Cp + CH3 → Rh(cyclo[CH2CH2CHCHCH2CHCHCH])Cp + CH4", "what": "Abstraction in the gas: CH3 takes H from C.", "abbreviations": {"cod": "1,5-cyclooctadiene, C8H12", "Cp": "cyclopentadienyl, C5H5"}, "about": "One reaction of two uncharged molecules in the gas. The first is a precursor for atomic layer or chemical vapour deposition, a fragment of one or the product of its earlier exchanges, and the other a co-reactant, etchant, by-product or radical that it may meet. Such reactions run where doses overlap, and are only analogues of those on a surface. The reaction was listed by rule, so the same pair may react faster in another way, and its molecules may never have been made. Each is taken as a monomer, though some, such as BH3 and many of Al's, dimerise. Formulas show which atoms are joined, and no multiple bonds.", "method": {"program": "PySCF 2.15.1, in Gaussian basis sets with density fitting. Elements beyond Kr have scalar-relativistic core potentials, and lighter ones no relativity.", "search": "The learned potential OrbMol-v2 searched each molecule's shapes, conformers and spins. It sought the path from random guesses with the bonds half made, and by drawing the free molecules together, and followed each saddle down on both sides. Isomers of one complex are taken to interconvert freely.", "structures": "The lowest few forms of each molecule and the lowest path's saddles were relaxed in ωB97X-D3(BJ), in def2-TZVP with def2-SVP on C and H. So were that path's intermediates, and the reactants' complex and the deepest one where the potential binds them by over 34 kJ/mol, in one whole spin. That functional also gave the harmonic vibrations (by finite differences), the dipoles, the Mayer bond orders and the Hirshfeld charges, whose free atoms are spherical, spin-restricted Hartree–Fock ones.", "energies": "Single points on those structures in def2-TZVPD, with no counterpoise correction. ωB97M-V is the main method, and each molecule has the spin that is lowest in it. Open shells are unrestricted, and so is a singlet saddle, pair's complex or molecule with a partly filled d shell, where ωB97X-D3(BJ) finds that lower. Those states were tested for stability only in that functional, from which the others start. The d⁰ molecules of Cr, Ru and Os were tested too, unless a doubt says otherwise, but are taken as open shells only where all four functionals prefer that by 8 kJ/mol or more, since exact exchange favours it. Other singlet molecules are restricted and untested. r²SCAN has no exact exchange, and usually puts barriers too low. Spin–orbit coupling is left out, but for the levels of free O, OH and halogen atoms, which are from separate first-order PBE0 runs in our DFT code.", "thermal_terms": "Ideal gases at 1 bar, of rigid rotors with unscaled harmonic vibrations, each in one conformer. The entropy of modes under about 100 cm⁻¹ is damped by Grimme's formula. All the methods share these terms.", "rates": "Transition-state theory from the free reactants over each saddle, with Eckart's tunnelling. That is in series with their meeting, as hard spheres 5 Å across, and with the products' parting, by detailed balance with such a meeting (or for a single product, with its falling apart at kT/h). They're forward rates, in the limit of high pressure, with any complex in a steady state. An error of 10 kJ/mol changes one eightfold at 300 °C. The shared entropies' error can be tenfold too, and isn't in the spread."}, "known_errors": ["Against measurements on small molecules, ωB97M-V missed three of our five marks. Its reaction enthalpies are off by 7 kJ/mol on average (8%) in 27 cases with no transition metal, which passed, and by 20 (24%) in 14 with one, which missed. Its 16 rates of abstraction are off threefold on average, which passed. Its 12 other rates are off twentyfold, and their changes between like cases by 106%, which missed. The worst are its only two of transition metals: Ti(NMe2)4 with NH3 is ten million times too slow, for no known reason, and Fe(CO)4 with H2, which changes spin, 20,000 times too fast. Its 20 activation energies are off by 7 kJ/mol (42%), which missed. In that order CCSD(T), which lacks that Ti case, is off by 6%, 16%, elevenfold, eightfold and 21%. Four more cases have no calculated rate. Nearly all the rates are of silanes and germanes, and none is of Mo, W, Ru, Rh or Ir, nor of an exchange between centres, a silylation, an addition to an oxo or a transfer of O.", "In 47 random cases with a rate, most of them small, a separate search from other random starts gave one over ten times higher in 1 (2%), by 300,000 times, and over ten times lower in 2.", "DFT refines only the potential's lowest saddle for a stage, unless that fails. "], "molecules": {"Rh(cod)Cp": {"spin": "singlet", "reacting_bonds": ["C–H 1.10 Å, order 0.93"], "charges_e": ["Rh +0.35", "C -0.08"], "dipole_D": 0.19, "symmetry_number": 1}, "CH3": {"spin": "doublet", "dipole_D": 0.0, "symmetry_number": 6}, "Rh(cyclo[CH2CH2CHCHCH2CHCHCH])Cp": {"spin": "doublet", "charges_e": ["Rh +0.35"], "dipole_D": 0.3, "symmetry_number": 1}, "CH4": {"spin": "singlet", "reacting_bonds": ["C–H 1.10 Å, order 1.00"], "dipole_D": 0.0, "symmetry_number": 12}}, "reaction_enthalpy_at_298_K_kJ_mol": {"ωB97M-V": -67.6, "PW6B95-D3(BJ)": -79.3, "PBE0-D3(BJ)": -68.7, "r²SCAN-D4": -68.0, "range": "11.7 kJ/mol, 17% of their mean size", "signs": "agree"}, "of_which_zero_point_kJ_mol": 2.3, "reaction_entropy_at_298_K_J_mol_K": 1.8, "ωB97M-V_reaction_free_energy_at_1_bar_kJ_mol": {"100 °C": -68.3, "200 °C": -68.4, "300 °C": -68.4, "400 °C": -68.5}, "paths": [{"whole_spin": "doublet", "tries": 208, "path": "The lowest found. A lower one may exist.", "stages": [{"saddle_between": "the reactants' complex and the products' complex, by descents on the potential, whose saddle is like this one", "imaginary_mode_cm-1": "1560i", "enthalpy_over_the_free_reactants_at_298_K_kJ_mol": {"ωB97M-V": 34.9, "PW6B95-D3(BJ)": 22.4, "PBE0-D3(BJ)": 17.9, "r²SCAN-D4": 15.5, "range": "19.4 kJ/mol, 86% of their mean size", "signs": "agree"}, "of_which_zero_point_kJ_mol": -3.2, "entropy_at_298_K_J_mol_K": -132.8, "parting": ["C–H 1.28 Å, order 0.56"], "forming": ["C–H 1.44 Å, order 0.48"], "charge_on_the_first_reactants_atoms_e": 0.03, "spin_on_them": 0.45, "structure_Å": "Rh 0.00 0.00 0.00; C -0.77 -1.68 -1.00; H -0.19 -2.57 -0.72; C -0.17 -0.80 -1.94; H 0.82 -1.08 -2.30; C -0.99 0.06 -2.90; H -1.95 -0.43 -3.10; H -0.48 0.13 -3.87; C -1.21 1.47 -2.33; H -2.13 1.94 -2.75; H -0.37 2.12 -2.64; C -1.25 1.47 -0.81; H -1.00 2.44 -0.36; C -2.02 0.59 -0.02; H -2.29 0.94 0.98; C -2.96 -0.47 -0.60; H -3.37 -0.11 -1.56; H -3.82 -0.59 0.07; C -2.24 -1.81 -0.77; H -2.75 -2.40 -1.78; H -2.45 -2.50 0.05; C 1.68 1.29 0.85; H 1.90 2.30 0.50; C 0.73 0.93 1.87; H 0.13 1.64 2.44; C 0.78 -0.48 2.07; H 0.21 -1.05 2.80; C 1.67 -1.00 1.09; H 1.92 -2.05 0.95; C 2.26 0.10 0.37; H 3.00 0.01 -0.43; C -3.32 -3.00 -2.97; H -3.75 -3.95 -2.62; H -2.46 -3.11 -3.63; H -4.07 -2.27 -3.32"}], "lowest_complexes_found": [{"what": "the reactants' complex", "enthalpy_over_the_free_reactants_at_298_K_kJ_mol": {"ωB97M-V": -6.4, "PW6B95-D3(BJ)": -6.9, "PBE0-D3(BJ)": -6.5, "r²SCAN-D4": -5.3, "range": "1.6 kJ/mol, of values near zero", "signs": "agree"}, "entropy_at_298_K_J_mol_K": -106.9, "parting": ["C–H 1.10 Å, order 0.93"], "forming": ["C–H 2.97 Å, order 0.00"], "charge_on_the_first_reactants_atoms_e": 0.0, "spin_on_them": 0.02}]}], "rates": {"°C": [100, 200, 300, 400], "log10_rate_constant_cm3_per_molecule_and_s": {"ωB97M-V": [-17.6, -16.8, -16.2, -15.7], "PW6B95-D3(BJ)": [-15.9, -15.4, -15.0, -14.7], "PBE0-D3(BJ)": [-15.3, -14.9, -14.6, -14.4], "r²SCAN-D4": [-15.0, -14.7, -14.4, -14.2], "range": [2.6, 2.1, 1.8, 1.5]}, "ωB97M-V_log10_chance_per_collision": [-8.4, -7.6, -7.0, -6.6], "ωB97M-V_limited_at_300_°C_by": "a saddle", "ωB97M-V_tunnelling_factor_at_the_highest_saddle": [5.6, 2.8, 2.0, 1.6]}, "run_times": ["search over shapes, conformers and spins, with the learned potential OrbMol-v2, 2 runs (30 to 31 atoms): 213 to 242 s each on 16 vCPUs (AMD EPYC).", "ωB97X-D3(BJ) relaxations and vibrations, and single points in four functionals, in PySCF, 2 runs (30 to 31 atoms): 2,997 to 3,659 s each on 16 vCPUs (AMD EPYC).", "search over shapes, conformers and spins, with the learned potential OrbMol-v2, 2 runs (4 to 5 atoms): 9 to 13 s each on 4 vCPUs (AMD EPYC, Intel Xeon).", "ωB97X-D3(BJ) relaxations and vibrations, and single points in four functionals, in PySCF, 2 runs (4 to 5 atoms): 15 to 17 s each on 4 vCPUs (AMD EPYC).", "search for a reaction's path, with the learned potential OrbMol-v2, 2 runs (35 atoms): 953 to 1,951 s each on 16 vCPUs (AMD EPYC, Intel Xeon).", "ωB97X-D3(BJ) saddle search and vibrations, and single points in four functionals, in PySCF (35 atoms): 6,060 s on 16 vCPUs (AMD EPYC).", "ωB97X-D3(BJ) relaxation of a complex, its vibrations, and single points in four functionals, in PySCF (35 atoms): 9,060 s on 16 vCPUs (Intel Xeon)."]}